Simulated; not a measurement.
{"formula": "Fr2(OH)Cl", "space_group": "P2_1/m", "property": "relaxed structure and formation energy", "method": {"name": "r²SCAN+rVV10", "program": "dft", "known_error": "On compounds with a large volume per atom in our tests, it missed measured formation enthalpies by 0.06 eV per atom and volumes by 1.7% on average."}, "notes": ["A learned potential took the relaxation's first steps, and DFT finished it. No distortion of lower symmetry was looked for, except any that an order of spins or orbitals brings, so the crystal may be unstable against one.", "The values with spin–orbit coupling rest on a further run, with no atom moved. All the others leave it out.", "The hull is built from a list of measured and predicted phases of these elements, in the same method. Most of those were relaxed by a learned potential and then loosely by DFT, which in a few left the potential's cell as it was.", "The formation energy leaves out zero-point energy, which matters with so much hydrogen.", "A label such as Fr1 counts that element's sites, in the structure's order.", "Our list of phases has no other structure of this formula, so none was compared.", "Nearly all the compounds of Fr from which the hull is built are copies of like elements' compounds, so a missing competing phase is likelier than usual.", "Francium has no stable isotope, so this crystal is radioactive.", "The gap in r²SCAN+rVV10 is typically 20 to 30% too narrow, by our tests."], "values": {"formation_energy_eV_per_atom": -1.729, "energy_above_hull_meV_per_atom": 22, "band_gap_eV": 3.54, "gap_is_direct": false, "least_direct_gap_eV": 3.76, "density_g_per_cm3": 5.7, "volume_Å3_per_atom": 29.02, "magnetic_order": "none", "formation_energy_with_spin_orbit_eV_per_atom": -1.732, "band_gap_with_spin_orbit_eV": 3.47, "least_direct_gap_with_spin_orbit_eV": 3.71, "dimensions_of_bonding": 3, "is_polar": false, "nearest_neighbours_Å": {"O–H": 0.97, "Fr–O": 2.89, "H–Cl": 3.17}, "neighbours": {"Fr1": "2 O at 3.13 Å (99° apart) and 4 Cl (1 at 3.56 and 3 at 3.57 Å) [FrO₂Cl₄ octahedron, angles 71 to 101°]", "Fr2": "3 O (1 at 2.89 and 2 at 3.16 Å) and 3 Cl (2 at 3.59 and 1 at 3.67 Å)", "O": "1 H at 0.97 Å and 5 Fr (1 at 2.89, 2 at 3.13 and 2 at 3.16 Å)", "H": "1 O at 0.97 Å, facing 2 Cl at 3.17 Å (O–H···Cl 132°, beyond van der Waals contact)", "Cl": "2 H at 3.17 Å (bonded to other atoms) and 7 Fr at 3.56 to 3.67 Å"}, "lowest_mixture_of_other_formulas": [{"formula": "FrOH", "space_group": "Cmc2_1", "share_of_atoms": 0.6, "formation_energy_eV_per_atom": -1.407, "structure_is_by_analogy": true}, {"formula": "FrCl", "space_group": "Pm-3m", "share_of_atoms": 0.4, "formation_energy_eV_per_atom": -2.266, "structure_is_by_analogy": true}], "energy_above_that_mixture_meV_per_atom": 22}, "structure": {"cell": {"a": 6.946, "b": 4.741, "c": 9.3, "beta": 108.63}, "sites": [["Fr", "2e", 0.2121, 0.25, 0.3946], ["Fr", "2e", 0.2315, 0.25, 0.9564], ["O", "2e", 0.7936, 0.25, 0.8262], ["H", "2e", 0.647, 0.25, 0.7866], ["Cl", "2e", 0.6723, 0.25, 0.3028]], "relaxed_in": "r²SCAN+rVV10", "before_relaxation": {"source": "a guess, made by putting other elements into another crystal's structure, with its cell estimated from like compounds, by learned potentials and a fit to DFT's volumes", "space_group": "P2_1/m", "cell": {"a": 7.111, "b": 4.773, "c": 9.321, "beta": 107.47}, "sites": [["Fr", "2e", 0.2115, 0.25, 0.3963], ["Fr", "2e", 0.2288, 0.25, 0.9596], ["O", "2e", 0.8027, 0.25, 0.8238], ["H", "2e", 0.6574, 0.25, 0.7877], ["Cl", "2e", 0.6701, 0.25, 0.3]]}}, "notes_on_the_results": {"notes": ["The formation energy is relative to bcc Fr (a calculated form, as the solid has never been made), O₂ molecules, H₂ molecules and Cl₂ molecules.", "The relaxed crystal is itself among the listed phases, one built by analogy with a form of Cs₂OHCl.", "No moments survive from a start with parallel spins.", "The band gap is indirect, from the zone-boundary point k = (0.5, 0.5, 0) to Γ. The least direct gap lies at Γ. Here k is in the reciprocal axes of the conventional cell."]}, "run_times": {"relaxation_and_ground_state": ["The learned potential PET-MAD, first guess at the structure, which DFT may not use (10 atoms): 14 s on 4 vCPUs (Intel Xeon).", "r²SCAN+rVV10 single point, 2 runs (10 atoms): 36 s (24 k-points) and 88 s (36 k-points, spin-polarised) on 4 vCPUs (Intel Xeon).", "r²SCAN+rVV10 single point (10 atoms, 140 k-points): 10 s on 16 vCPUs (Intel Xeon).", "r²SCAN+rVV10 relaxation (10 atoms, 36 k-points, 8 steps): 50 s on 16 vCPUs (Intel Xeon).", "r²SCAN+rVV10 single point with band energies (10 atoms, 36 k-points, bands at 97 k-points): 25 s on 16 vCPUs (Intel Xeon).", "r²SCAN+rVV10 single point with band energies, 2 runs (10 atoms, 36 k-points): 27 s (bands at 21 k-points) and 45 s (bands at 15 k-points) on 4 vCPUs (Intel Xeon).", "r²SCAN+rVV10+SOC single point with band energies (10 atoms, 24 k-points, bands at 15 k-points): 64 s on 16 vCPUs (Intel Xeon).", "Together these used 54 vCPU-minutes."]}}